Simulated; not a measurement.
{"series": "Core-level shifts of the host's atoms around a guest on a site of O next to Y on a site of La in hexagonal La₂O₃", "what_changes": "the guest and the charge, and with them at times the shape or the kind of site", "about": "These values are gathered from the members' own records, and the series may have further members that aren't given here. A pair of members is compared in the methods that have both. The methods disagree on it if two put it in opposite orders, each by more than any stated margin, and it's otherwise too close to tell if one is within that margin. Signs are counted likewise. A percentage is null where the mean size is within the margin. Agreement between methods doesn't show that they're right.", "quantities": [{"quantity": "the O 1s shift of any O that is bonded to H, or else of the defect's own O, or else of the one whose bonds it changes most, or if our count of bonds finds none, of the one within 5.5 Å that has the largest initial-state shift, against its own site in the perfect crystal (or, if it's on none, the mean of the sites), in eV", "methods_and_checks": ["Each is a ΔSCF shift in VASP, with a whole core hole, on r²SCAN's structure in a cell of 120 sites, and is positive for a higher binding energy. A small v is a vacancy. This method missed its lab check: r²SCAN's shifts of hosts' atoms were a mean 56% off those measured for the same bonds at surfaces, at interfaces and in films, mostly too large at charged defects and too small at neutral ones, and its shifts of guests were 89% off. That of Si–H in silicon had the wrong sign, and no metal's line was checked."], "members": [{"member": "F_O–Y_La(+1)", "note": "The O is on or near a site of its own, 2.2 Å from the nearest part of the defect, and has 1 Y at 2.20 Å and 3 La at 2.37 to 2.45 Å. The site of O that holds F is of kind 1 of 2, which has 6 La at 2.73 Å in the perfect crystal.", "r²SCAN": 0.2, "HSE06": 0.2, "PBEsol": 0.19}, {"member": "N_O–Y_La(-1)", "note": "The O is on or near a site of its own, 2.3 Å from the nearest part of the defect, and has 1 Y at 2.35 Å and 3 La at 2.35 Å. The site of O that holds N is of kind 1 of 2, which has 6 La at 2.73 Å in the perfect crystal.", "r²SCAN": -0.11, "HSE06": -0.12, "PBEsol": -0.1}], "agreement": {"margin": 0.1, "all methods": {"on_each_member's_sign": {"agree": 1, "disagree": 0, "too_close_to_tell": 1}, "on_each_pair's_order": {"agree": 1, "disagree": 0}}, "HSE06 against r²SCAN": {"on_each_member's_sign": {"agree": 2, "disagree": 0}, "on_each_pair's_order": {"agree": 1, "disagree": 0}, "mean_difference": -0.005, "mean_absolute_difference_as_percent_of_the_mean_size": 3.2, "mean_absolute_difference_in_changes_between_members_as_percent_of_their_mean_size": 3.2}, "PBEsol against r²SCAN": {"on_each_member's_sign": {"agree": 1, "disagree": 0, "too_close_to_tell": 1}, "on_each_pair's_order": {"agree": 1, "disagree": 0}, "mean_difference": 0.0, "mean_absolute_difference_as_percent_of_the_mean_size": 6.5, "mean_absolute_difference_in_changes_between_members_as_percent_of_their_mean_size": 6.5}}}]}